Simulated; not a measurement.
{"formula": "Ba4RhSbO8", "space_group": "Cmmm", "property": "a calculation that gave no result", "of": {"calculation": "the study of a defect in DD-RSH-CAM", "settings": {"put": "Er", "on": "Ba"}}, "method": {"name": "the study of a defect in DD-RSH-CAM, for the crystal as relaxed in r²SCAN", "program": "VASP 6.6.1"}, "caution": "The crystal's structure or ground state is in some doubt; see the notes after the results.", "structure": {"cell": {"a": 5.76, "b": 13.321, "c": 5.76}, "sites": [["Ba", "4i", 0, 0.3535, 0], ["Ba", "4j", 0, 0.144, 0.5], ["Rh", "2a", 0, 0, 0], ["Sb", "2c", 0.5, 0, 0.5], ["O", "4i", 0, 0.158, 0], ["O", "4j", 0, 0.3509, 0.5], ["O", "8o", 0.2535, 0, 0.2576]], "relaxed_in": "r²SCAN", "starting_structure": "a guess, made by putting other elements into another crystal's structure, and relaxing or resizing it with learned potentials"}, "ground_state": {"method": "r²SCAN", "program": "our DFT code", "energy_above_hull_meV_per_atom": 0, "magnetic_order": "none"}, "notes_on_the_results": {"notes": ["Not enough of the hybrid's runs finished soundly to give an energy.", "The remaining notes are on the crystal's structure and ground state.", "In our tests on compounds of Rh, Ir, Pd, Pt or Au with oxygen or a halogen, so narrow a gap in r²SCAN was typically 45 to 65% narrower than HSE06's, which may itself be too wide."]}, "run_times": {"this_calculation": ["Our DFT code, r²SCAN DFPT permittivity and Born charges with their ground state (14 atoms, 200 k-points, further k-points of its own for the field's response): 73 s on 16 vCPUs (AMD EPYC).", "Our DFT code, RPA@r²SCAN dielectric matrix at one q-point with its ground state (14 atoms, 4 k-points, 922 empty bands, 150 eV screening cutoff): 37 s on 16 vCPUs (Intel Xeon).", "Our DFT code, DD-RSH-CAM single point (14 atoms, 90 k-points): 96 s on 16 vCPUs (Intel Xeon).", "Our DFT code, DD-RSH-CAM's screened stand-in single point with band energies (14 atoms, 90 k-points, bands at 4 k-points): 2.8 min on 16 vCPUs (Intel Xeon).", "Our DFT code, r²SCAN single point (14 atoms, 48 k-points): 5 s on 4 vCPUs (AMD EPYC).", "Our DFT code, HSE06 single point with band energies (14 atoms, 90 k-points, bands at 4 k-points): 2.3 min on 16 vCPUs (Intel Xeon).", "Our DFT code, r²SCAN single point with band energies (14 atoms, 90 k-points, bands at 4 k-points): 10 s on 4 vCPUs (AMD EPYC).", "Our DFT code, r²SCAN DFPT Γ-point phonons, permittivity and Born charges with their ground state (14 atoms, 200 k-points, further k-points of its own for the field's response): 98 s on 16 vCPUs (AMD EPYC).", "pydefect, finite-size charge corrections, 10 runs: 2 s each on 4 vCPUs, summing to 20 s."]}}